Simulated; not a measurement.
{"reaction": "InF3 + Ga(CH3)3 → In(CH3)F2 + Ga(CH3)2F", "what": "Exchange of ligands in the gas: F on In changes places with CH3 on the Ga of Ga(CH3)3.", "about": "One reaction of two uncharged molecules in the gas. The first is a precursor for atomic layer or chemical vapour deposition, a fragment of one or the product of its earlier exchanges, and the other a co-reactant, etchant, by-product or radical that it may meet. Such reactions run where doses overlap, and are only analogues of those on a surface. The reaction was listed by rule, so the same pair may react faster in another way, and its molecules may never have been made. Each is taken as a monomer, though some, such as BH3 and many of Al's, dimerise. Formulas show which atoms are joined, and no multiple bonds.", "method": {"program": "PySCF 2.15.1, in Gaussian basis sets with density fitting. Elements beyond Kr have scalar-relativistic core potentials, and lighter ones no relativity.", "search": "The learned potential OrbMol-v2 searched each molecule's shapes, conformers and spins. It sought the path from random guesses with the bonds half made, and by drawing the free molecules together, and followed each saddle down on both sides. Isomers of one complex are taken to interconvert freely.", "structures": "The lowest few forms of each molecule and the lowest path's saddles were relaxed in ωB97X-D3(BJ), in def2-TZVP with def2-SVP on C and H. So were that path's intermediates, and the reactants' complex and the deepest one where the potential binds them by over 34 kJ/mol, in one whole spin. That functional also gave the harmonic vibrations (by finite differences), the dipoles, the Mayer bond orders and the Hirshfeld charges, whose free atoms are spherical, spin-restricted Hartree–Fock ones.", "energies": "Single points on those structures in def2-TZVPD, with no counterpoise correction. ωB97M-V is the main method, and each molecule has the spin that is lowest in it. Open shells are unrestricted, and so is a singlet saddle, pair's complex or molecule with a partly filled d shell, where ωB97X-D3(BJ) finds that lower. Those states were tested for stability only in that functional, from which the others start. The d⁰ molecules of Cr, Ru and Os were tested too, unless a doubt says otherwise, but are taken as open shells only where all four functionals prefer that by 8 kJ/mol or more, since exact exchange favours it. Other singlet molecules are restricted and untested. r²SCAN has no exact exchange, and usually puts barriers too low. Spin–orbit coupling is left out, but for the levels of free O, OH and halogen atoms, which are from separate first-order PBE0 runs in our DFT code.", "CCSD(T)": "On restricted Hartree–Fock orbitals with a frozen core, in def2-TZVPP, plus MP2's change on going to def2-QZVPP. It isn't extrapolated to a complete basis. Transition metals' outer s and p shells, and the d shells of Ga to Br and In to I, are correlated in these valence bases with no counterpoise correction, which overbinds their saddles and complexes (by up to 26 kJ/mol, or 39%, in a few tests in MP2).", "thermal_terms": "Ideal gases at 1 bar, of rigid rotors with unscaled harmonic vibrations, each in one conformer. The entropy of modes under about 100 cm⁻¹ is damped by Grimme's formula. All the methods share these terms.", "rates": "Transition-state theory from the free reactants over each saddle, with Eckart's tunnelling. That is in series with their meeting, as hard spheres 5 Å across, and with the products' parting, by detailed balance with such a meeting (or for a single product, with its falling apart at kT/h). They're forward rates, in the limit of high pressure, with any complex in a steady state. An error of 10 kJ/mol changes one eightfold at 300 °C. The shared entropies' error can be tenfold too, and isn't in the spread."}, "known_errors": ["Against measurements on small molecules, ωB97M-V missed three of our five marks. Its reaction enthalpies are off by 7 kJ/mol on average (8%) in 27 cases with no transition metal, which passed, and by 20 (24%) in 14 with one, which missed. Its 16 rates of abstraction are off threefold on average, which passed. Its 12 other rates are off twentyfold, and their changes between like cases by 106%, which missed. The worst are its only two of transition metals: Ti(NMe2)4 with NH3 is ten million times too slow, for no known reason, and Fe(CO)4 with H2, which changes spin, 20,000 times too fast. Its 20 activation energies are off by 7 kJ/mol (42%), which missed. In that order CCSD(T), which lacks that Ti case, is off by 6%, 16%, elevenfold, eightfold and 21%. Four more cases have no calculated rate. Nearly all the rates are of silanes and germanes, and none is of Mo, W, Ru, Rh or Ir, nor of an exchange between centres, a silylation, an addition to an oxo or a transfer of O.", "In 47 random cases with a rate, most of them small, a separate search from other random starts gave one over ten times higher in 1 (2%), by 300,000 times, and over ten times lower in 2.", "DFT refines only the potential's lowest saddle for a stage, unless that fails. "], "molecules": {"InF3": {"spin": "singlet", "reacting_bonds": ["In–F 1.92 Å, order 0.91"], "charges_e": ["In +0.99"], "dipole_D": 0.01, "symmetry_number": 6}, "Ga(CH3)3": {"spin": "singlet", "reacting_bonds": ["Ga–C 1.97 Å, order 1.03"], "charges_e": ["Ga +0.52"], "dipole_D": 0.0, "symmetry_number": 6}, "In(CH3)F2": {"spin": "singlet", "reacting_bonds": ["In–C 2.11 Å, order 1.10"], "charges_e": ["In +0.81"], "dipole_D": 4.62, "symmetry_number": 2}, "Ga(CH3)2F": {"spin": "singlet", "reacting_bonds": ["Ga–F 1.78 Å, order 0.93"], "charges_e": ["Ga +0.59"], "dipole_D": 2.86, "symmetry_number": 2}}, "reaction_enthalpy_at_298_K_kJ_mol": {"ωB97M-V": -97.7, "PW6B95-D3(BJ)": -102.2, "PBE0-D3(BJ)": -98.8, "r²SCAN-D4": -98.5, "CCSD(T)": -94.2, "range": "8.0 kJ/mol, 8% of their mean size", "signs": "agree"}, "of_which_zero_point_kJ_mol": 2.6, "reaction_entropy_at_298_K_J_mol_K": 19.7, "ωB97M-V_reaction_free_energy_at_1_bar_kJ_mol": {"100 °C": -105.0, "200 °C": -106.8, "300 °C": -108.6, "400 °C": -110.4}, "paths": [{"whole_spin": "singlet", "tries": 64, "path": "The lowest found. A lower one may exist.", "stages": [{"no_saddle_in_DFT": "On the potential the free reactants can fall together into the products' complex with no barrier. ωB97X-D3(BJ) single points at 23 places on that approach, from +2 to -188 kJ/mol over those molecules in their lowest spins, rise by 5 kJ/mol, so there may be a barrier of up to about that, but a search from their top found no saddle of this reaction."}], "lowest_complexes_found": [{"what": "the products' complex", "enthalpy_over_the_free_reactants_at_298_K_kJ_mol": {"ωB97M-V": -281.0, "PW6B95-D3(BJ)": -277.9, "PBE0-D3(BJ)": -271.9, "r²SCAN-D4": -285.0, "range": "13.1 kJ/mol, 5% of their mean size", "signs": "agree"}, "entropy_at_298_K_J_mol_K": -162.3, "parting": ["In–F 2.11 Å, order 0.39", "Ga–C 4.76 Å, order 0.00"], "forming": ["In–C 2.11 Å, order 1.12", "Ga–F 1.97 Å, order 0.46"], "other_bonds_between_the_two": ["F–Ga 1.97 Å, order 0.46"], "charge_on_the_first_reactants_atoms_e": -0.17}, {"what": "the reactants' complex", "enthalpy_over_the_free_reactants_at_298_K_kJ_mol": {"ωB97M-V": -62.0, "PW6B95-D3(BJ)": -62.5, "PBE0-D3(BJ)": -65.2, "r²SCAN-D4": -68.8, "range": "6.8 kJ/mol, 11% of their mean size", "signs": "agree"}, "entropy_at_298_K_J_mol_K": -140.5, "parting": ["In–F 1.95 Å, order 0.82", "Ga–C 2.02 Å, order 0.85"], "forming": ["In–C 2.47 Å, order 0.40", "Ga–F 5.09 Å, order 0.00"], "charge_on_the_first_reactants_atoms_e": -0.28}]}], "rates": {"no_saddle": "The methods enter only by the reaction's free energy, so their agreement says nothing of the rate's error.", "°C": [100, 200, 300, 400], "log10_rate_constant_cm3_per_molecule_and_s": {"hard spheres": [-9.6, -9.5, -9.5, -9.4]}, "ωB97M-V_log10_chance_per_collision": [0.0, 0.0, 0.0, 0.0], "ωB97M-V_limited_at_300_°C_by": "the reactants' meeting, so this is only a ceiling, and the need to line up can make the real rate far lower"}, "doubts": ["Some of these results are doubtful; see the notes after them."], "notes_on_the_results": {"doubts": ["A stage of the singlet path has no saddle in DFT, and its rate takes that stage to be no bottleneck.", "At 100 °C and 1 bar a complex's free energy in ωB97M-V is 115 kJ/mol under both the free reactants' and the products'. So once collisions have cooled it the pair can be held there, and the products may come far more slowly than this rate, which counts only free reactants."]}, "run_times": ["search over shapes, conformers and spins, with the learned potential OrbMol-v2, 4 runs (4 to 13 atoms): 19 to 21 s each on 4 vCPUs (AMD EPYC, Intel Xeon).", "ωB97X-D3(BJ) relaxations and vibrations, and single points in four functionals, in PySCF, 4 runs (4 to 13 atoms): 51 to 341 s each on 4 vCPUs (AMD EPYC, Intel Xeon).", "search for a reaction's path, with the learned potential OrbMol-v2 (17 atoms): 469 s on 16 vCPUs (AMD EPYC).", "ωB97X-D3(BJ) single points along a path, and a saddle search from its top, in PySCF (17 atoms): 8,371 s on 8 vCPUs (Intel Xeon).", "ωB97X-D3(BJ) relaxation of a complex, its vibrations, and single points in four functionals, in PySCF, 2 runs (17 atoms): 1,348 to 1,820 s each on 8 vCPUs (Intel Xeon).", "CCSD(T) in a triple-zeta basis, and MP2 in that and a quadruple-zeta one, in PySCF (4 atoms): 72 s on 4 vCPUs (AMD EPYC).", "CCSD(T) in a triple-zeta basis, and MP2 in that and a quadruple-zeta one, in PySCF, 3 runs (7 to 13 atoms): 152 to 567 s each on 8 vCPUs (AMD EPYC, Intel Xeon)."]}